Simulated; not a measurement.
{"series": "added HX (0.7 per nm², or 1/7 for each (1×1) cell of the unreconstructed face), on bare α-Al₂O₃(0001)", "what_changes": "the halogen X", "about": "These values are gathered from the members' own records, and the series may have further members that aren't given here. A pair of members is compared in the methods that have both. The methods disagree on it if two put it in opposite orders, each by more than any stated margin, and it's otherwise too close to tell if one is within that margin. Signs are counted likewise. A percentage is null where the mean size is within the margin. Agreement between methods doesn't show that they're right.", "quantities": [{"quantity": "the mean energy of HX(g) → HX(surface, split or whole), in eV", "methods_and_checks": ["r²SCAN+rVV10, on the lowest structures that a search on learned potentials and DFT's relaxations found. A mean or a change counts from the starting surface. RPBE, rev-vdW-DF2 and HSE06 are single points on the r²SCAN+rVV10 structures and lattice, and of those only rev-vdW-DF2 has dispersion. The cell keeps the untreated lattice, so a modified layer can be strained. Energies have no zero-point, thermal or spin–orbit terms, and none is a barrier. These values haven't been checked against measurements."], "members": [{"member": "F", "note": "The added atoms lie on the surface, and break none of its back bonds. Still whole: 0 of the 1 HF.", "r²SCAN+rVV10": -2.45, "RPBE": -2.06, "rev-vdW-DF2": -2.28, "HSE06": -2.26}, {"member": "Cl", "note": "The added atoms lie on the surface, and break none of its back bonds. Still whole: 0 of the 1 HCl.", "r²SCAN+rVV10": -2.25, "RPBE": -1.81, "rev-vdW-DF2": -2.07, "HSE06": -2.04}, {"member": "Br", "note": "The added atoms lie on the surface, and break none of its back bonds. Still whole: 0 of the 1 HBr.", "r²SCAN+rVV10": -2.25, "RPBE": -1.79, "rev-vdW-DF2": -2.06, "HSE06": -2.03}], "agreement": {"margin": 0.03, "all methods": {"on_each_member's_sign": {"agree": 3, "disagree": 0}, "on_each_pair's_order": {"agree": 2, "disagree": 0, "too_close_to_tell": 1}}, "RPBE against r²SCAN+rVV10": {"on_each_member's_sign": {"agree": 3, "disagree": 0}, "on_each_pair's_order": {"agree": 2, "disagree": 0, "too_close_to_tell": 1}, "mean_difference": 0.43, "mean_absolute_difference_as_percent_of_the_mean_size": 18.6, "mean_absolute_difference_in_changes_between_members_as_percent_of_their_mean_size": 35.0}, "rev-vdW-DF2 against r²SCAN+rVV10": {"on_each_member's_sign": {"agree": 3, "disagree": 0}, "on_each_pair's_order": {"agree": 2, "disagree": 0, "too_close_to_tell": 1}, "mean_difference": 0.18, "mean_absolute_difference_as_percent_of_the_mean_size": 7.8, "mean_absolute_difference_in_changes_between_members_as_percent_of_their_mean_size": 10.0}, "HSE06 against r²SCAN+rVV10": {"on_each_member's_sign": {"agree": 3, "disagree": 0}, "on_each_pair's_order": {"agree": 2, "disagree": 0, "too_close_to_tell": 1}, "mean_difference": 0.207, "mean_absolute_difference_as_percent_of_the_mean_size": 8.9, "mean_absolute_difference_in_changes_between_members_as_percent_of_their_mean_size": 15.0}}}, {"quantity": "the rise of the vacuum level over the slab's inside, in eV", "methods_and_checks": ["r²SCAN+rVV10, on the lowest structures that a search on learned potentials and DFT's relaxations found. A mean or a change counts from the starting surface. RPBE, rev-vdW-DF2 and HSE06 are single points on the r²SCAN+rVV10 structures and lattice, and of those only rev-vdW-DF2 has dispersion. The cell keeps the untreated lattice, so a modified layer can be strained. Energies have no zero-point, thermal or spin–orbit terms, and none is a barrier. These values haven't been checked against measurements."], "members": [{"member": "F", "r²SCAN+rVV10": 0.59, "RPBE": 0.59, "rev-vdW-DF2": 0.57, "HSE06": 0.61}, {"member": "Cl", "r²SCAN+rVV10": 0.66, "RPBE": 0.66, "rev-vdW-DF2": 0.63, "HSE06": 0.68}, {"member": "Br", "r²SCAN+rVV10": 0.69, "RPBE": 0.69, "rev-vdW-DF2": 0.66, "HSE06": 0.71}], "agreement": {"margin": 0.03, "all methods": {"on_each_member's_sign": {"agree": 3, "disagree": 0}, "on_each_pair's_order": {"agree": 2, "disagree": 0, "too_close_to_tell": 1}}, "RPBE against r²SCAN+rVV10": {"on_each_member's_sign": {"agree": 3, "disagree": 0}, "on_each_pair's_order": {"agree": 2, "disagree": 0, "too_close_to_tell": 1}, "mean_difference": 0.0, "mean_absolute_difference_as_percent_of_the_mean_size": 0.0, "mean_absolute_difference_in_changes_between_members_as_percent_of_their_mean_size": 0.0}, "rev-vdW-DF2 against r²SCAN+rVV10": {"on_each_member's_sign": {"agree": 3, "disagree": 0}, "on_each_pair's_order": {"agree": 2, "disagree": 0, "too_close_to_tell": 1}, "mean_difference": -0.0267, "mean_absolute_difference_as_percent_of_the_mean_size": 4.1, "mean_absolute_difference_in_changes_between_members_as_percent_of_their_mean_size": 10.0}, "HSE06 against r²SCAN+rVV10": {"on_each_member's_sign": {"agree": 3, "disagree": 0}, "on_each_pair's_order": {"agree": 2, "disagree": 0, "too_close_to_tell": 1}, "mean_difference": 0.02, "mean_absolute_difference_as_percent_of_the_mean_size": 3.1, "mean_absolute_difference_in_changes_between_members_as_percent_of_their_mean_size": 0.0}}}]}